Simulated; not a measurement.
{"subject": "Diffusion of Ga along the Σ11 (113)[1-10] symmetric tilt boundary of Cu (fcc)", "series": ["Solutes and the host's own atoms diffusing along the Σ11 (113)[1-10] symmetric tilt boundary of Cu (fcc), in which the moving element changes", "Diffusion of Ga along grain boundaries of Cu (fcc), in which the boundary changes", "Diffusion of Ga along the Σ11 (113)[1-10] symmetric tilt boundary of metals, in which the host changes"], "method": "Plane-wave PAW r²SCAN, at a cutoff of 450 eV, with no spin–orbit coupling, zero-point energy, tunnelling or entropy. The periodic cell has 176 sites and one defect, 9.8 Å from its images. Its size is fixed, as are the atoms at its second boundary, 12.0 Å away. The perfect crystal's cell has 108 sites, and meshes that are about as dense. A learned potential proposed the defect's forms and the hops between them, some of several atoms at once, within about 4.5 Å of the boundary. An optimiser of ours then relaxed on r²SCAN's forces the forms that might be lowest, and the forms and saddles of the lowest routes, aiming at 0.03 eV/Å, on 4 k-points and with a Gaussian smearing of 0.25 eV. Those runs had no spin. It passed by those of the host's hops that the potential, corrected by the case's DFT results, put about 0.3 eV or more under their route's top. Hops in which atoms pass from site to site in a ring round the cell were left out. Each relaxed hop was traced from end to end, in steps that move no atom by more than about 1 Å, so a short one may have no points but its ends and its top. No frequencies were calculated. Each energy is a single point on 30 k-points, with a search for lower electronic states, extrapolated from a smearing of 0.15 eV. There the program solves a few k-points and interpolates to the rest, and the search's trials take a coarser mesh. The other methods are such single points on r²SCAN's deciding structures, on 30 k-points, scaled to their own volume of Cu: PBEsol (360 eV, lengths × 0.9964) and RPBE (360 eV, lengths × 1.0269). Lengths, charges and moments are r²SCAN's. A route is a chain of hops that carries Ga on without end, at least partly along the named direction, and its migration barrier is its highest point over that defect's lowest form. A guest and its vacancy or extra atom travel together, within about half the cell's width, so routes on which they part are left out. Each activation energy counts from the lowest state in its own cell, so where the boundary binds the mover it can have a higher one than the crystal and still carry more. An activation energy adds the cost of forming that defect from the lowest state of Ga in the same cell, with the host's atoms taken from or given to the perfect crystal.", "known_errors": "In random cases without a gap, a second search, twice as hard and on another potential, changed the easiest direction's value by 0.03 eV on average (2% of the mean value), and by over 0.1 eV in 4 of 32, and the other direction's by 0.02 eV on average (1% of the mean value), and by over 0.1 eV in 3 of 32. In tests, mostly of metals' grain boundaries, a new search in a cell of about twice the area changed the easiest direction's value by 0.15 eV on average (8% of the mean value), and by over 0.1 eV in 7 of 12, and the other direction's by 0.13 eV on average (6% of the mean value), and by over 0.1 eV in 3 of 11. One ordered boundary or interface at 0 K isn't a real one, which is more disordered and has many routes.", "lab_check": "This sort missed its lab check, of activation energies in metals. Differences between guests in one metal were off by 0.41 eV, or 148% of their measured size. Differences between metals' self-diffusion were off by 0.50 eV, or 54% of their measured size. Most guests' measurements are of the triple product, which includes segregation, and were compared with the route's top over the guest in the perfect crystal. The median of three of our higher-energy boundaries stood for a polycrystal. Each was taken in its easiest direction, though a real polycrystal needs the harder ones too.", "clean_boundary": {"method": "r²SCAN", "crystal": "fcc", "sigma": 11, "disorientation_deg": 50.48, "energy_J_m2": 0.348, "excess_volume_A": 0.14, "work_of_separation_J_m2": 3.36, "roomiest_hole_radius_A": 1.92, "roomiest_hole_radius_in_the_bulk_A": 1.79, "repeat_in_coincidence_cells": 1, "found_by": "A search of 2,376 trials on interatomic potentials, ranked by the learned PET-MAD, varied the grains' slide, the boundary's number of atoms and its repeat, at the crystal's composition. r²SCAN relaxed the lowest candidates, and this is the lowest of those that ended soundly, or the simplest that ties with it."}, "in_the_perfect_crystal": [{"defect": "Ga on a site", "searched": {"PET-MAD": {"starts": 5, "forms": 1}, "r²SCAN": {"forms": 1}}, "forms": [{"form": "A", "Ga": {"neighbours_A": {"Cu": [2.55, 2.55, 2.55, 2.55, 2.55, 2.55, 2.55, 2.55, 2.55, 2.55, 2.55, 2.55]}, "next_atom_beyond_those_A": 3.59, "Voronoi_volume_A3": 11.7, "from_the_nearest_Cu_site_A": 0.0, "Bader_charge_e": 0.27}, "over_the_lowest_form_eV": {"r²SCAN": 0.0}}], "lowest_form_over_the_lowest_state_of_Ga_here_eV": {"r²SCAN": 0.0, "PBEsol": 0.0, "RPBE": 0.0}}, {"defect": "Ga in place of Cu, with one Cu vacancy", "searched": {"PET-MAD": {"starts": 20, "forms": 8, "paths": 22}, "r²SCAN": {"forms": 4, "paths": 2, "further_tops_looked_at": 4}}, "forms": [{"form": "A", "Ga": {"neighbours_A": {"Cu": [2.5, 2.5, 2.5, 2.5, 2.54, 2.54, 2.58, 2.58, 2.58, 2.58, 2.61]}, "next_atom_beyond_those_A": 3.5, "Voronoi_volume_A3": 12.6, "from_the_nearest_Cu_site_A": 0.08, "Bader_charge_e": 0.27}, "emptiest_Cu_site_before_it_was_emptied": {"neighbours_A": {"Cu": [2.53, 2.53, 2.53, 2.53, 2.53, 2.53, 2.53, 2.53, 2.53, 2.53, 2.53, 2.53]}, "next_atom_beyond_those_A": 3.58, "Voronoi_volume_A3": 11.4}, "nearest_atom_to_that_site_now_A": 2.45, "Ga_to_that_A": 2.45, "over_the_lowest_form_eV": {"r²SCAN": 0.0}}, {"form": "B", "Ga": {"neighbours_A": {"Cu": [2.54, 2.55, 2.55, 2.55, 2.55, 2.55, 2.55, 2.55, 2.55, 2.55, 2.56, 2.56]}, "next_atom_beyond_those_A": 3.57, "Voronoi_volume_A3": 11.7, "from_the_nearest_Cu_site_A": 0.02, "Bader_charge_e": 0.27}, "emptiest_Cu_site_before_it_was_emptied": {"neighbours_A": {"Cu": [2.53, 2.53, 2.53, 2.53, 2.53, 2.53, 2.53, 2.53, 2.53, 2.53, 2.53, 2.53]}, "next_atom_beyond_those_A": 3.58, "Voronoi_volume_A3": 11.4}, "nearest_atom_to_that_site_now_A": 2.48, "Ga_to_that_A": 4.37, "over_the_lowest_form_eV": {"r²SCAN": 0.13}}], "lowest_form_over_the_lowest_state_of_Ga_here_eV": {"r²SCAN": 1.04, "PBEsol": 1.13, "RPBE": 0.9}, "main_hops": [{"hop": 1, "between_forms": ["A", "A"], "atoms_that_move_A": [["Ga", 2.37]], "Ga_at_the_top": {"neighbours_A": {"Cu": [2.34, 2.34, 2.34, 2.34, 2.74, 2.74, 2.75, 2.75]}, "next_atom_beyond_those_A": 3.32, "Voronoi_volume_A3": 14.6, "Bader_charge_e": 0.36}, "top_over_its_two_ends_eV": {"r²SCAN": [0.57, 0.57]}, "top_over_the_lowest_form_eV": {"r²SCAN": 0.57}}, {"hop": 2, "between_forms": ["A", "B"], "atoms_that_move_A": [["Cu", 2.46]], "Cu_at_the_top": {"neighbours_A": {"Cu": [2.33, 2.34, 2.34, 2.34, 2.71, 2.72, 2.72, 2.74]}, "next_atom_beyond_those_A": 3.26, "Voronoi_volume_A3": 14.4, "Bader_charge_e": 0.08}, "top_over_its_two_ends_eV": {"r²SCAN": [0.83, 0.71]}, "top_over_the_lowest_form_eV": {"r²SCAN": 0.83}}], "lowest_route_in_any_direction": {"hops_in_a_repeat": 7, "repeat_A": 2.53, "highest_hop": 2, "migration_barrier_eV": {"r²SCAN": 0.83, "PBEsol": 0.84, "RPBE": 0.71}}}, {"defect": "Ga as an interstitial, or on a site beside an interstitial Cu atom", "not_calculated": "The learned potential put this defect's forms, and any routes that it found, over 1 eV above another's."}], "at_the_boundary": [{"defect": "Ga on a site", "searched": {"PET-MAD": {"starts": 21, "forms": 5}, "r²SCAN": {"forms": 4}}, "forms": [{"form": "A", "Ga": {"height_A": 0.0, "neighbours_A": {"Cu": [2.54, 2.55, 2.58, 2.58, 2.58, 2.58, 2.59, 2.59, 2.61, 2.61, 2.62, 2.62]}, "next_atom_beyond_those_A": 3.6, "Voronoi_volume_A3": 12.4, "from_the_nearest_Cu_site_A": 0.02, "Bader_charge_e": 0.26}, "over_the_lowest_form_eV": {"r²SCAN": 0.0}}, {"form": "B", "Ga": {"height_A": 1.19, "neighbours_A": {"Cu": [2.4, 2.52, 2.53, 2.53, 2.53, 2.53, 2.56, 2.56, 2.58, 2.61, 2.61]}, "next_atom_beyond_those_A": 3.48, "Voronoi_volume_A3": 12.1, "from_the_nearest_Cu_site_A": 0.02, "Bader_charge_e": 0.26}, "over_the_lowest_form_eV": {"r²SCAN": 0.03}}, {"form": "C", "Ga": {"height_A": 2.19, "neighbours_A": {"Cu": [2.51, 2.53, 2.53, 2.55, 2.55, 2.57, 2.57, 2.57, 2.57, 2.57, 2.58, 2.58]}, "next_atom_beyond_those_A": 3.55, "Voronoi_volume_A3": 11.8, "from_the_nearest_Cu_site_A": 0.02, "Bader_charge_e": 0.26}, "over_the_lowest_form_eV": {"r²SCAN": 0.08}}], "lowest_form_over_the_lowest_state_of_Ga_here_eV": {"r²SCAN": 0.0, "PBEsol": 0.0, "RPBE": 0.0}}, {"defect": "Ga in place of Cu, with one Cu vacancy", "searched": {"PET-MAD": {"starts": 142, "forms": 117, "paths": 240}, "r²SCAN": {"forms": 16, "paths": 11, "further_tops_looked_at": 22}}, "forms": [{"form": "A", "Ga": {"height_A": 1.17, "neighbours_A": {"Cu": [2.38, 2.47, 2.48, 2.51, 2.57, 2.57, 2.58, 2.58, 2.65, 2.67]}, "next_atom_beyond_those_A": 3.28, "Voronoi_volume_A3": 13.3, "from_the_nearest_Cu_site_A": 0.13, "Bader_charge_e": 0.28}, "emptiest_Cu_site_before_it_was_emptied": {"height_A": 1.19, "neighbours_A": {"Cu": [2.39, 2.49, 2.51, 2.51, 2.51, 2.51, 2.53, 2.53, 2.57, 2.59, 2.59]}, "next_atom_beyond_those_A": 3.48, "Voronoi_volume_A3": 11.8}, "nearest_atom_to_that_site_now_A": 2.22, "Ga_to_that_A": 2.4, "over_the_lowest_form_eV": {"r²SCAN": 0.0}}, {"form": "B", "Ga": {"height_A": 0.02, "neighbours_A": {"Cu": [2.53, 2.54, 2.55, 2.56, 2.56, 2.57, 2.58, 2.59, 2.6, 2.61, 2.61]}, "next_atom_beyond_those_A": 3.6, "Voronoi_volume_A3": 12.9, "from_the_nearest_Cu_site_A": 0.04, "Bader_charge_e": 0.25}, "emptiest_Cu_site_before_it_was_emptied": {"height_A": 1.19, "neighbours_A": {"Cu": [2.39, 2.49, 2.51, 2.51, 2.51, 2.51, 2.53, 2.53, 2.57, 2.59, 2.59]}, "next_atom_beyond_those_A": 3.48, "Voronoi_volume_A3": 11.8}, "nearest_atom_to_that_site_now_A": 2.22, "Ga_to_that_A": 2.56, "over_the_lowest_form_eV": {"r²SCAN": 0.01}}, {"form": "C", "Ga": {"height_A": 0.92, "neighbours_A": {"Cu": [2.5, 2.53, 2.53, 2.56, 2.56, 2.6, 2.6, 2.61, 2.72, 2.72]}, "next_atom_beyond_those_A": 3.27, "Voronoi_volume_A3": 14.3, "from_the_nearest_Cu_site_A": 0.28, "Bader_charge_e": 0.3}, "emptiest_Cu_site_before_it_was_emptied": {"height_A": 1.19, "neighbours_A": {"Cu": [2.39, 2.49, 2.51, 2.51, 2.51, 2.51, 2.53, 2.53, 2.57, 2.59, 2.59]}, "next_atom_beyond_those_A": 3.48, "Voronoi_volume_A3": 11.8}, "nearest_atom_to_that_site_now_A": 2.11, "Ga_to_that_A": 2.11, "over_the_lowest_form_eV": {"r²SCAN": 0.02}}, {"form": "D", "Ga": {"height_A": 2.15, "neighbours_A": {"Cu": [2.49, 2.5, 2.52, 2.53, 2.54, 2.56, 2.56, 2.58, 2.6, 2.6, 2.63]}, "next_atom_beyond_those_A": 3.52, "Voronoi_volume_A3": 12.8, "from_the_nearest_Cu_site_A": 0.09, "Bader_charge_e": 0.26}, "emptiest_Cu_site_before_it_was_emptied": {"height_A": 1.19, "neighbours_A": {"Cu": [2.39, 2.49, 2.51, 2.51, 2.51, 2.51, 2.53, 2.53, 2.57, 2.59, 2.59]}, "next_atom_beyond_those_A": 3.48, "Voronoi_volume_A3": 11.8}, "nearest_atom_to_that_site_now_A": 2.22, "Ga_to_that_A": 2.42, "over_the_lowest_form_eV": {"r²SCAN": 0.07}}, {"form": "E", "Ga": {"height_A": 1.17, "neighbours_A": {"Cu": [2.38, 2.51, 2.52, 2.52, 2.54, 2.54, 2.56, 2.56, 2.58, 2.6, 2.61]}, "next_atom_beyond_those_A": 3.5, "Voronoi_volume_A3": 12.0, "from_the_nearest_Cu_site_A": 0.05, "Bader_charge_e": 0.24}, "emptiest_Cu_site_before_it_was_emptied": {"height_A": 1.19, "neighbours_A": {"Cu": [2.39, 2.49, 2.51, 2.51, 2.51, 2.51, 2.53, 2.53, 2.57, 2.59, 2.59]}, "next_atom_beyond_those_A": 3.48, "Voronoi_volume_A3": 11.8}, "nearest_atom_to_that_site_now_A": 2.2, "Ga_to_that_A": 3.43, "over_the_lowest_form_eV": {"r²SCAN": 0.11}}, {"form": "F", "Ga": {"height_A": 1.19, "neighbours_A": {"Cu": [2.4, 2.52, 2.52, 2.52, 2.53, 2.55, 2.55, 2.56, 2.56, 2.61, 2.63]}, "next_atom_beyond_those_A": 3.48, "Voronoi_volume_A3": 12.1, "from_the_nearest_Cu_site_A": 0.01, "Bader_charge_e": 0.27}, "emptiest_Cu_site_before_it_was_emptied": {"height_A": 1.19, "neighbours_A": {"Cu": [2.39, 2.49, 2.51, 2.51, 2.51, 2.51, 2.53, 2.53, 2.57, 2.59, 2.59]}, "next_atom_beyond_those_A": 3.48, "Voronoi_volume_A3": 11.8}, "nearest_atom_to_that_site_now_A": 2.21, "Ga_to_that_A": 4.38, "over_the_lowest_form_eV": {"r²SCAN": 0.16}}, {"form": "G", "Ga": {"height_A": 1.23, "neighbours_A": {"Cu": [2.41, 2.48, 2.48, 2.49, 2.53, 2.53, 2.56, 2.6, 2.65, 2.71]}, "next_atom_beyond_those_A": 3.45, "Voronoi_volume_A3": 13.2, "from_the_nearest_Cu_site_A": 0.1, "Bader_charge_e": 0.26}, "emptiest_Cu_site_before_it_was_emptied": {"height_A": 2.2, "neighbours_A": {"Cu": [2.49, 2.51, 2.51, 2.53, 2.53, 2.54, 2.54, 2.54, 2.54, 2.55, 2.57, 2.57]}, "next_atom_beyond_those_A": 3.55, "Voronoi_volume_A3": 11.5}, "nearest_atom_to_that_site_now_A": 2.41, "Ga_to_that_A": 2.41, "over_the_lowest_form_eV": {"r²SCAN": 0.21}}, {"form": "H", "Ga": {"height_A": 1.2, "neighbours_A": {"Cu": [2.4, 2.5, 2.51, 2.52, 2.53, 2.54, 2.55, 2.57, 2.59, 2.6, 2.61]}, "next_atom_beyond_those_A": 3.46, "Voronoi_volume_A3": 12.1, "from_the_nearest_Cu_site_A": 0.04, "Bader_charge_e": 0.25}, "emptiest_Cu_site_before_it_was_emptied": {"height_A": 2.2, "neighbours_A": {"Cu": [2.49, 2.51, 2.51, 2.53, 2.53, 2.54, 2.54, 2.54, 2.54, 2.55, 2.57, 2.57]}, "next_atom_beyond_those_A": 3.55, "Voronoi_volume_A3": 11.5}, "nearest_atom_to_that_site_now_A": 2.4, "Ga_to_that_A": 3.51, "over_the_lowest_form_eV": {"r²SCAN": 0.31}}], "lowest_form_over_the_lowest_state_of_Ga_here_eV": {"r²SCAN": 0.89, "PBEsol": 0.97, "RPBE": 0.75}, "main_hops": [{"hop": 1, "between_forms": ["A", "A"], "atoms_that_move_A": [["Ga", 2.26]], "Ga_at_the_top": {"height_A": 1.01, "neighbours_A": {"Cu": [2.36, 2.39, 2.39, 2.48, 2.49, 2.74, 2.75, 2.78, 2.79]}, "next_atom_beyond_those_A": 3.37, "Voronoi_volume_A3": 14.4, "Bader_charge_e": 0.31}, "top_over_its_two_ends_eV": {"r²SCAN": [0.17, 0.17]}, "top_over_the_lowest_form_eV": {"r²SCAN": 0.17}}, {"hop": 2, "between_forms": ["A", "E"], "atoms_that_move_A": [["Cu", 2.03]], "Cu_at_the_top": {"height_A": 0.07, "neighbours_A": {"Cu": [2.37, 2.46, 2.51, 2.64, 2.7, 2.84, 2.96], "Ga": [2.74]}, "next_atom_beyond_those_A": 3.05, "Voronoi_volume_A3": 15.3, "Bader_charge_e": 0.13}, "top_over_its_two_ends_eV": {"r²SCAN": [0.36, 0.25]}, "top_over_the_lowest_form_eV": {"r²SCAN": 0.36}}, {"hop": 3, "between_forms": ["E", "C"], "atoms_that_move_A": [["Cu", 2.47]], "Cu_at_the_top": {"height_A": 1.03, "neighbours_A": {"Cu": [2.36, 2.38, 2.4, 2.53, 2.67, 2.69, 2.81, 2.83], "Ga": [2.42]}, "next_atom_beyond_those_A": 3.22, "Voronoi_volume_A3": 14.2, "Bader_charge_e": 0.01}, "top_over_its_two_ends_eV": {"r²SCAN": [0.27, 0.36]}, "top_over_the_lowest_form_eV": {"r²SCAN": 0.38}}, {"hop": 4, "between_forms": ["G", "D"], "atoms_that_move_A": [["Ga", 2.32]], "Ga_at_the_top": {"height_A": 1.61, "neighbours_A": {"Cu": [2.36, 2.36, 2.36, 2.36]}, "next_atom_beyond_those_A": 2.66, "Voronoi_volume_A3": 14.8, "Bader_charge_e": 0.34}, "top_over_its_two_ends_eV": {"r²SCAN": [0.39, 0.53]}, "top_over_the_lowest_form_eV": {"r²SCAN": 0.6}}, {"hop": 5, "between_forms": ["one that isn't listed", "one that isn't listed"], "atoms_that_move_A": [["Cu", 2.42]], "Cu_at_the_top": {"height_A": 1.64, "neighbours_A": {"Cu": [2.35, 2.35, 2.36, 2.37]}, "next_atom_beyond_those_A": 2.66, "Voronoi_volume_A3": 14.5, "Bader_charge_e": 0.07}, "top_over_the_lowest_form_eV": {"r²SCAN": 0.8}}, {"hop": 6, "between_forms": ["A", "G"], "atoms_that_move_A": [["Cu", 2.48]], "Cu_at_the_top": {"height_A": 1.62, "neighbours_A": {"Cu": [2.34, 2.36, 2.37], "Ga": [2.38]}, "next_atom_beyond_those_A": 2.67, "Voronoi_volume_A3": 14.6, "Bader_charge_e": 0.04}, "top_over_its_two_ends_eV": {"r²SCAN": [0.81, 0.6]}, "top_over_the_lowest_form_eV": {"r²SCAN": 0.81}}, {"hop": 7, "between_forms": ["one that isn't listed", "one that isn't listed"], "atoms_that_move_A": [["Cu", 2.42]], "Cu_at_the_top": {"height_A": 1.63, "neighbours_A": {"Cu": [2.35, 2.36, 2.36, 2.36]}, "next_atom_beyond_those_A": 2.64, "Voronoi_volume_A3": 14.5, "Bader_charge_e": 0.07}, "top_over_the_lowest_form_eV": {"r²SCAN": 0.85}}, {"hop": 8, "between_forms": ["F", "H"], "atoms_that_move_A": [["Cu", 2.41]], "Cu_at_the_top": {"height_A": 1.62, "neighbours_A": {"Cu": [2.35, 2.35, 2.36, 2.36, 2.63, 2.79, 2.82, 2.83]}, "next_atom_beyond_those_A": 3.17, "Voronoi_volume_A3": 14.5, "Bader_charge_e": 0.08}, "top_over_its_two_ends_eV": {"r²SCAN": [0.7, 0.56]}, "top_over_the_lowest_form_eV": {"r²SCAN": 0.86}}], "lowest_route_along_[1-10]": {"hops_in_a_repeat": 5, "repeat_A": {"[1-10]": 2.53, "[33-2]": 0.0}, "highest_hop": 3, "migration_barrier_eV": {"r²SCAN": 0.38, "PBEsol": 0.39, "RPBE": 0.33}}, "lowest_route_along_[33-2]": {"hops_in_a_repeat": 11, "repeat_A": {"[1-10]": 1.26, "[33-2]": 4.19}, "highest_hop": 8, "migration_barrier_eV": {"r²SCAN": 0.86, "PBEsol": 0.87, "RPBE": 0.75}}}, {"defect": "Ga as an interstitial, or on a site beside an interstitial Cu atom", "searched": {"PET-MAD": {"starts": 126, "forms": 22, "paths": 256}, "r²SCAN": {"forms": 11, "paths": 10, "further_tops_looked_at": 2}}, "forms": [{"form": "A", "Ga": {"height_A": 0.0, "neighbours_A": {"Cu": [2.46, 2.49, 2.58, 2.58, 2.59, 2.6, 2.6, 2.6, 2.61, 2.61, 2.65, 2.65]}, "next_atom_beyond_those_A": 3.55, "Voronoi_volume_A3": 12.4, "from_the_nearest_Cu_site_A": 0.02, "Bader_charge_e": 0.28}, "Cu_atom_farthest_off_a_site": {"height_A": 0.0, "neighbours_A": {"Cu": [2.22, 2.23, 2.23, 2.23, 2.23, 2.23, 2.44, 2.45, 2.7]}, "next_atom_beyond_those_A": 3.54, "Voronoi_volume_A3": 9.6, "from_the_nearest_Cu_site_A": 1.9}, "Ga_to_that_A": 4.07, "host_atoms_well_off_their_sites": 1, "over_the_lowest_form_eV": {"r²SCAN": 0.0}}, {"form": "B", "Ga": {"height_A": 0.0, "neighbours_A": {"Cu": [2.51, 2.51, 2.51, 2.52, 2.52, 2.58, 2.58, 2.58, 2.67, 2.67, 2.67, 2.68]}, "next_atom_beyond_those_A": 3.53, "Voronoi_volume_A3": 12.3, "from_the_nearest_Cu_site_A": 0.03, "Bader_charge_e": 0.28}, "Cu_atom_farthest_off_a_site": {"height_A": 0.0, "neighbours_A": {"Cu": [2.22, 2.22, 2.23, 2.23, 2.23, 2.24, 2.44, 2.45, 2.71]}, "next_atom_beyond_those_A": 3.52, "Voronoi_volume_A3": 9.6, "from_the_nearest_Cu_site_A": 1.87}, "Ga_to_that_A": 3.81, "host_atoms_well_off_their_sites": 1, "over_the_lowest_form_eV": {"r²SCAN": 0.02}}, {"form": "C", "Ga": {"height_A": 1.22, "neighbours_A": {"Cu": [2.4, 2.45, 2.47, 2.51, 2.52, 2.52, 2.53, 2.54, 2.56, 2.61, 2.66]}, "next_atom_beyond_those_A": 3.48, "Voronoi_volume_A3": 11.9, "from_the_nearest_Cu_site_A": 0.1, "Bader_charge_e": 0.27}, "Cu_atom_farthest_off_a_site": {"height_A": 0.0, "neighbours_A": {"Cu": [2.22, 2.22, 2.22, 2.23, 2.23, 2.24, 2.44, 2.45, 2.69]}, "next_atom_beyond_those_A": 3.53, "Voronoi_volume_A3": 9.6, "from_the_nearest_Cu_site_A": 1.89}, "Ga_to_that_A": 4.45, "host_atoms_well_off_their_sites": 1, "over_the_lowest_form_eV": {"r²SCAN": 0.03}}, {"form": "D", "Ga": {"height_A": 1.19, "neighbours_A": {"Cu": [2.41, 2.5, 2.51, 2.51, 2.51, 2.52, 2.56, 2.56, 2.6, 2.61, 2.62]}, "next_atom_beyond_those_A": 3.47, "Voronoi_volume_A3": 12.1, "from_the_nearest_Cu_site_A": 0.04, "Bader_charge_e": 0.27}, "Cu_atom_farthest_off_a_site": {"height_A": 0.01, "neighbours_A": {"Cu": [2.22, 2.22, 2.22, 2.23, 2.23, 2.24, 2.45, 2.45, 2.67]}, "next_atom_beyond_those_A": 3.53, "Voronoi_volume_A3": 9.6, "from_the_nearest_Cu_site_A": 1.89}, "Ga_to_that_A": 5.14, "host_atoms_well_off_their_sites": 1, "over_the_lowest_form_eV": {"r²SCAN": 0.04}}, {"form": "E", "Ga": {"height_A": 0.0, "neighbours_A": {"Cu": [2.24, 2.4, 2.4, 2.45, 2.54, 2.54, 2.6, 2.6, 2.71, 2.71, 2.82]}, "next_atom_beyond_those_A": 3.06, "Voronoi_volume_A3": 12.0, "from_the_nearest_Cu_site_A": 0.36, "Bader_charge_e": 0.3}, "Cu_atom_farthest_off_a_site": {"height_A": 0.0, "neighbours_A": {"Cu": [2.23, 2.23, 2.23, 2.23, 2.25, 2.46, 2.46, 2.7], "Ga": [2.24]}, "next_atom_beyond_those_A": 3.56, "Voronoi_volume_A3": 9.7, "from_the_nearest_Cu_site_A": 1.9}, "Ga_to_that_A": 2.24, "host_atoms_well_off_their_sites": 1, "over_the_lowest_form_eV": {"r²SCAN": 0.05}}, {"form": "F", "Ga": {"height_A": 0.0, "neighbours_A": {"Cu": [2.58, 2.59, 2.6, 2.6, 2.65, 2.66, 2.66, 2.66, 2.66, 2.66, 2.67, 2.67, 2.75]}, "next_atom_beyond_those_A": 3.56, "Voronoi_volume_A3": 12.9, "from_the_nearest_Cu_site_A": 0.04, "Bader_charge_e": 0.31}, "Cu_atom_farthest_off_a_site": {"height_A": 0.0, "neighbours_A": {"Cu": [2.23, 2.23, 2.23, 2.23, 2.24, 2.24, 2.44, 2.45], "Ga": [2.75]}, "next_atom_beyond_those_A": 3.53, "Voronoi_volume_A3": 9.7, "from_the_nearest_Cu_site_A": 1.88}, "Ga_to_that_A": 2.75, "host_atoms_well_off_their_sites": 1, "over_the_lowest_form_eV": {"r²SCAN": 0.06}}, {"form": "G", "Ga": {"height_A": 1.32, "neighbours_A": {"Cu": [2.24, 2.38, 2.39, 2.39, 2.5, 2.52, 2.55, 2.65, 2.67, 2.73]}, "next_atom_beyond_those_A": 2.99, "Voronoi_volume_A3": 11.9, "from_the_nearest_Cu_site_A": 0.32, "Bader_charge_e": 0.31}, "Cu_atom_farthest_off_a_site": {"height_A": 0.01, "neighbours_A": {"Cu": [2.23, 2.23, 2.24, 2.24, 2.24, 2.44, 2.46, 2.75], "Ga": [2.24]}, "next_atom_beyond_those_A": 3.52, "Voronoi_volume_A3": 9.7, "from_the_nearest_Cu_site_A": 1.87}, "Ga_to_that_A": 2.24, "host_atoms_well_off_their_sites": 1, "over_the_lowest_form_eV": {"r²SCAN": 0.07}}, {"form": "H", "Ga": {"height_A": 0.0, "neighbours_A": {"Cu": [2.25, 2.25, 2.25, 2.25, 2.26, 2.26, 2.46, 2.46, 2.73]}, "next_atom_beyond_those_A": 3.55, "Voronoi_volume_A3": 9.9, "from_the_nearest_Cu_site_A": 1.9, "Bader_charge_e": 0.17}, "over_the_lowest_form_eV": {"r²SCAN": 0.12}}], "lowest_form_over_the_lowest_state_of_Ga_here_eV": {"r²SCAN": 2.04, "PBEsol": 2.12, "RPBE": 1.78}, "main_hops": [{"hop": 1, "between_forms": ["C", "G"], "atoms_that_move_A": [["Cu", 2.15], ["Cu", 1.88], ["Cu", 1.8]], "Cu_at_the_top": {"height_A": 0.83, "neighbours_A": {"Cu": [2.21, 2.22, 2.23, 2.3, 2.45, 2.49, 2.54, 2.78], "Ga": [2.45]}, "next_atom_beyond_those_A": 3.16, "Voronoi_volume_A3": 10.9, "Bader_charge_e": -0.12}, "top_over_its_two_ends_eV": {"r²SCAN": [0.55, 0.51]}, "top_over_the_lowest_form_eV": {"r²SCAN": 0.58}}, {"hop": 2, "between_forms": ["C", "H"], "atoms_that_move_A": [["Cu", 2.18], ["Ga", 1.89], ["Cu", 1.85]], "Ga_at_the_top": {"height_A": 0.81, "neighbours_A": {"Cu": [2.22, 2.26, 2.29, 2.32, 2.37, 2.58, 2.67, 2.69, 2.7, 2.71]}, "next_atom_beyond_those_A": 3.28, "Voronoi_volume_A3": 11.4, "Bader_charge_e": 0.28}, "top_over_its_two_ends_eV": {"r²SCAN": [0.6, 0.51]}, "top_over_the_lowest_form_eV": {"r²SCAN": 0.62}}, {"hop": 3, "between_forms": ["G", "D"], "atoms_that_move_A": [["Cu", 2.3], ["Cu", 1.93], ["Cu", 1.91]], "Cu_at_the_top": {"height_A": 1.08, "neighbours_A": {"Cu": [2.19, 2.19, 2.24, 2.35, 2.43, 2.44, 2.58, 2.71, 2.71]}, "next_atom_beyond_those_A": 3.02, "Voronoi_volume_A3": 11.2, "Bader_charge_e": -0.06}, "top_over_its_two_ends_eV": {"r²SCAN": [0.55, 0.59]}, "top_over_the_lowest_form_eV": {"r²SCAN": 0.62}}, {"hop": 4, "between_forms": ["E", "G"], "atoms_that_move_A": [["Ga", 2.14], ["Cu", 1.88], ["Cu", 1.81]], "Ga_at_the_top": {"height_A": 0.78, "neighbours_A": {"Cu": [2.22, 2.24, 2.25, 2.34, 2.45, 2.45, 2.51, 2.59, 2.74]}, "next_atom_beyond_those_A": 3.19, "Voronoi_volume_A3": 11.2, "Bader_charge_e": 0.25}, "top_over_its_two_ends_eV": {"r²SCAN": [0.58, 0.56]}, "top_over_the_lowest_form_eV": {"r²SCAN": 0.63}}, {"hop": 5, "between_forms": ["B", "F"], "atoms_that_move_A": [["Cu", 1.98], ["Cu", 1.96]], "Cu_at_the_top": {"height_A": 0.6, "neighbours_A": {"Cu": [2.14, 2.16, 2.33, 2.36, 2.41, 2.41, 2.44, 2.52, 2.76]}, "next_atom_beyond_those_A": 3.15, "Voronoi_volume_A3": 10.9, "Bader_charge_e": -0.08}, "top_over_its_two_ends_eV": {"r²SCAN": [0.83, 0.79]}, "top_over_the_lowest_form_eV": {"r²SCAN": 0.84}}], "lowest_route_along_[1-10]": {"hops_in_a_repeat": 6, "repeat_A": {"[1-10]": 2.53, "[33-2]": 0.0}, "highest_hop": 3, "migration_barrier_eV": {"r²SCAN": 0.62, "PBEsol": 0.64, "RPBE": 0.55}}, "lowest_route_along_[33-2]": {"hops_in_a_repeat": 7, "repeat_A": {"[1-10]": 1.26, "[33-2]": 4.19}, "highest_hop": 5, "migration_barrier_eV": {"r²SCAN": 0.84, "PBEsol": 0.87, "RPBE": 0.73}}}], "result": {"in the perfect crystal": {"carried_in_r²SCAN_by": "Ga in place of Cu, with one Cu vacancy", "activation_energy_eV": {"r²SCAN": 1.87, "PBEsol": 1.97, "RPBE": 1.61}}, "along [1-10]": {"carried_in_r²SCAN_by": "Ga in place of Cu, with one Cu vacancy", "activation_energy_eV": {"r²SCAN": 1.27, "PBEsol": 1.36, "RPBE": 1.08}}, "along [33-2]": {"carried_in_r²SCAN_by": "Ga in place of Cu, with one Cu vacancy", "activation_energy_eV": {"r²SCAN": 1.75, "PBEsol": 1.84, "RPBE": 1.49}}, "segregation_energy_eV_negative_if_bound": {"r²SCAN": -0.11, "PBEsol": -0.12, "RPBE": -0.08}, "easiest_top_over_the_lowest_state_in_the_perfect_crystal_eV": {"r²SCAN": 1.17, "PBEsol": 1.24, "RPBE": 1.0}, "easiest_direction_less_the_perfect_crystal_eV": {"r²SCAN": -0.6, "PBEsol": -0.61, "RPBE": -0.53}, "agreement": "The methods agree on the sign. In r²SCAN, PBEsol and RPBE the activation energy is lower along the boundary. They span 0.08 eV, or 13% of the largest.", "with_the_segregation_energy_counted": {"about": "That difference plus the segregation energy is the change in the activation energy of the flux of Ga, while it's dilute and in equilibrium with the perfect crystal. A strongly bound one soon fills its sites, and then gains less.", "easiest_direction_less_the_perfect_crystal_eV": {"r²SCAN": -0.71, "PBEsol": -0.73, "RPBE": -0.61}, "agreement": "The methods agree on the sign. In r²SCAN, PBEsol and RPBE that flux has a lower activation energy along the boundary. They span 0.12 eV, or 16% of the largest."}, "log10_rates": {"about": "The common logarithm of (kT/h) exp(−E/kT), per second, with that activation energy as E. The prefactor is assumed, and entropies and correlation are left out, so it may be off by a few powers of ten.", "at_100_C": {"easiest direction": {"r²SCAN": -4.3, "PBEsol": -5.5, "RPBE": -1.7, "spread": 3.8}, "perfect crystal": {"r²SCAN": -12.4, "PBEsol": -13.7, "RPBE": -8.9, "spread": 4.8}}, "at_400_C": {"easiest direction": {"r²SCAN": 3.6, "PBEsol": 3.0, "RPBE": 5.1, "spread": 2.1}, "perfect crystal": {"r²SCAN": -0.9, "PBEsol": -1.6, "RPBE": 1.1, "spread": 2.7}}}}, "structures": {"of": "Ga in place of Cu, with one Cu vacancy, at the boundary, relaxed in r²SCAN", "cell_A": [[5.0567, -8.3857, 0.0], [5.0567, 8.3857, 0.0], [0.0, 0.0, 24.0057]], "boundary_at_z_A": 12.0, "symbols": "Cu Cu Cu Cu Cu Cu Cu Cu Cu Cu Cu Cu Cu Cu Cu Cu Cu Cu Cu Cu Cu Cu Cu Cu Cu Cu Cu Cu Cu Cu Cu Cu Cu Cu Cu Cu Cu Cu Cu Cu Cu Cu Cu Cu Cu Cu Cu Cu Cu Cu Cu Cu Cu Cu Cu Cu Cu Cu Cu Cu Cu Cu Cu Cu Cu Cu Cu Cu Cu Cu Cu Cu Cu Cu Cu Cu Cu Cu Cu Cu Cu Cu Cu Cu Cu Cu Cu Cu Cu Cu Cu Cu Cu Cu Cu Cu Cu Cu Cu Cu Cu Cu Cu Cu Cu Cu Cu Cu Cu Cu Cu Cu Cu Cu Cu Cu Cu Cu Cu Cu Cu Cu Cu Cu Cu Cu Cu Cu Cu Cu Cu Cu Cu Cu Cu Cu Cu Cu Cu Cu Cu Cu Cu Cu Cu Cu Cu Cu Cu Cu Cu Cu Cu Cu Cu Cu Cu Cu Cu Cu Cu Cu Cu Cu Cu Cu Cu Cu Cu Cu Cu Cu Cu Cu Ga", "lowest_form_A": [[3.16, 2.12, 0.0], [1.9, 0.2, 1.2], [1.9, 0.2, 22.81], [5.69, 2.12, 0.0], [4.42, 0.2, 1.2], [4.42, 0.2, 22.81], [6.95, 6.31, 0.0], [5.69, 4.39, 1.2], [5.69, 4.39, 22.81], [6.95, -2.08, 0.0], [5.69, -4.0, 1.2], [5.69, -4.0, 22.81], [8.22, 2.12, 0.0], [6.95, 0.2, 1.2], [6.95, 0.2, 22.81], [9.48, 6.31, 0.0], [8.22, 4.39, 1.2], [8.22, 4.39, 22.81], [9.48, -2.08, 0.0], [8.22, -4.0, 1.2], [8.22, -4.0, 22.81], [10.75, 2.12, 0.0], [9.48, 0.2, 1.2], [9.48, 0.2, 22.81], [1.9, 2.47, 2.21], [0.64, 0.57, 3.33], [3.17, 2.85, 4.38], [1.91, 0.95, 5.47], [1.9, 3.23, 6.53], [0.64, 1.33, 7.63], [3.2, 3.62, 8.68], [1.92, 1.7, 9.8], [0.64, 2.06, 12.0], [1.92, 3.97, 13.21], [1.92, 1.7, 14.22], [3.19, 3.61, 15.3], [0.65, 1.33, 16.38], [1.92, 3.23, 17.47], [1.91, 0.95, 18.53], [3.17, 2.85, 19.62], [0.64, 0.57, 20.68], [1.9, 2.47, 21.8], [4.43, 2.47, 2.2], [3.16, 0.57, 3.33], [5.69, 2.85, 4.38], [4.43, 0.95, 5.48], [4.44, 3.24, 6.54], [3.18, 1.34, 7.64], [5.69, 3.63, 8.7], [4.45, 1.76, 9.84], [3.18, 2.02, 12.02], [4.46, 3.99, 13.03], [4.45, 1.72, 14.18], [5.69, 3.62, 15.29], [3.18, 1.33, 16.37], [4.44, 3.24, 17.46], [4.43, 0.95, 18.53], [5.69, 2.85, 19.63], [3.16, 0.57, 20.68], [4.43, 2.47, 21.8], [5.69, 6.66, 2.2], [4.43, 4.76, 3.32], [6.96, 7.04, 4.37], [5.7, 5.14, 5.47], [5.7, 7.43, 6.52], [4.44, 5.53, 7.63], [6.97, 7.8, 8.67], [5.69, 5.89, 9.81], [5.71, 8.17, 10.8], [4.45, 6.3, 11.99], [5.72, 8.18, 13.2], [5.7, 5.89, 14.18], [6.97, 7.8, 15.33], [4.44, 5.52, 16.37], [5.7, 7.42, 17.48], [5.7, 5.14, 18.53], [6.96, 7.04, 19.63], [4.43, 4.76, 20.68], [5.69, 6.66, 21.8], [5.69, -1.72, 2.2], [4.43, -3.62, 3.33], [6.96, -1.34, 4.38], [5.69, -3.24, 5.48], [5.7, -0.95, 6.54], [4.43, -2.86, 7.64], [6.96, -0.57, 8.68], [5.7, -2.48, 9.81], [5.7, -0.2, 10.81], [4.44, -2.12, 12.01], [5.71, -0.22, 13.2], [5.71, -2.49, 14.21], [6.98, -0.59, 15.33], [4.44, -2.86, 16.38], [5.7, -0.96, 17.47], [5.7, -3.25, 18.53], [6.96, -1.34, 19.63], [4.43, -3.63, 20.68], [5.69, -1.72, 21.8], [6.95, 2.47, 2.2], [5.69, 0.57, 3.33], [8.22, 2.85, 4.38], [6.96, 0.95, 5.48], [6.96, 3.24, 6.54], [5.69, 1.35, 7.65], [8.22, 3.62, 8.69], [6.96, 1.72, 9.8], [6.9, 3.98, 10.82], [5.72, 2.04, 12.0], [6.98, 3.98, 13.19], [6.98, 1.7, 14.21], [8.23, 3.61, 15.33], [5.7, 1.33, 16.36], [6.96, 3.23, 17.46], [6.96, 0.95, 18.53], [8.22, 2.85, 19.63], [5.69, 0.57, 20.68], [6.95, 2.47, 21.8], [8.22, 6.66, 2.2], [6.96, 4.76, 3.33], [9.49, 7.04, 4.38], [8.22, 5.14, 5.48], [8.23, 7.43, 6.54], [6.96, 5.52, 7.63], [9.49, 7.81, 8.68], [8.22, 5.9, 9.81], [8.24, 8.18, 10.81], [6.97, 6.24, 12.0], [8.24, 8.16, 13.2], [8.24, 5.9, 14.21], [9.5, 7.81, 15.33], [6.96, 5.52, 16.37], [8.23, 7.42, 17.47], [8.22, 5.14, 18.53], [9.49, 7.04, 19.63], [6.96, 4.76, 20.68], [8.22, 6.66, 21.8], [8.22, -1.72, 2.2], [6.95, -3.62, 3.33], [9.49, -1.34, 4.37], [8.22, -3.24, 5.47], [8.23, -0.96, 6.53], [6.97, -2.86, 7.62], [9.5, -0.58, 8.68], [8.26, -2.48, 9.8], [8.23, -0.2, 10.8], [6.98, -2.12, 12.0], [8.24, -0.21, 13.2], [8.25, -2.5, 14.19], [9.5, -0.59, 15.33], [6.98, -2.87, 16.37], [8.23, -0.96, 17.47], [8.23, -3.25, 18.53], [9.49, -1.34, 19.63], [6.96, -3.63, 20.68], [8.22, -1.72, 21.8], [9.48, 2.47, 2.2], [8.22, 0.57, 3.33], [10.75, 2.85, 4.38], [9.49, 0.95, 5.47], [9.49, 3.24, 6.54], [8.23, 1.34, 7.63], [10.76, 3.61, 8.69], [9.49, 1.7, 9.8], [9.48, 3.98, 10.82], [8.24, 2.07, 12.0], [9.5, 3.98, 13.21], [9.5, 1.71, 14.21], [10.77, 3.61, 15.33], [8.23, 1.33, 16.38], [9.49, 3.23, 17.48], [9.49, 0.94, 18.53], [10.75, 2.85, 19.63], [8.22, 0.57, 20.68], [9.48, 2.47, 21.8], [2.03, 3.98, 10.83]], "top_of_the_easiest_route_A": [[3.16, 2.12, 0.0], [1.9, 0.2, 1.2], [1.9, 0.2, 22.81], [5.69, 2.12, 0.0], [4.42, 0.2, 1.2], [4.42, 0.2, 22.81], [6.95, 6.31, 0.0], [5.69, 4.39, 1.2], [5.69, 4.39, 22.81], [6.95, -2.08, 0.0], [5.69, -4.0, 1.2], [5.69, -4.0, 22.81], [8.22, 2.12, 0.0], [6.95, 0.2, 1.2], [6.95, 0.2, 22.81], [9.48, 6.31, 0.0], [8.22, 4.39, 1.2], [8.22, 4.39, 22.81], [9.48, -2.08, 0.0], [8.22, -4.0, 1.2], [8.22, -4.0, 22.81], [10.75, 2.12, 0.0], [9.48, 0.2, 1.2], [9.48, 0.2, 22.81], [1.9, 2.47, 2.21], [0.64, 0.56, 3.33], [3.17, 2.84, 4.38], [1.9, 0.93, 5.47], [1.91, 3.21, 6.54], [0.64, 1.3, 7.63], [3.18, 3.58, 8.72], [1.9, 1.65, 9.78], [0.63, 2.02, 12.01], [3.01, 4.0, 13.03], [1.95, 1.8, 14.16], [3.2, 3.66, 15.39], [0.67, 1.36, 16.36], [1.91, 3.25, 17.49], [1.92, 0.97, 18.53], [3.17, 2.86, 19.64], [0.64, 0.58, 20.68], [1.9, 2.47, 21.8], [4.43, 2.47, 2.2], [3.16, 0.56, 3.33], [5.69, 2.84, 4.38], [4.43, 0.93, 5.48], [4.43, 3.22, 6.55], [3.17, 1.31, 7.63], [5.68, 3.59, 8.71], [4.46, 1.67, 9.79], [4.46, 3.94, 10.96], [3.19, 1.88, 11.93], [4.43, 1.82, 14.14], [5.7, 3.64, 15.31], [3.18, 1.36, 16.36], [4.45, 3.25, 17.49], [4.44, 0.97, 18.53], [5.7, 2.86, 19.64], [3.17, 0.58, 20.68], [4.43, 2.47, 21.8], [5.69, 6.66, 2.2], [4.43, 4.75, 3.33], [6.96, 7.03, 4.38], [5.69, 5.12, 5.48], [5.69, 7.4, 6.53], [4.43, 5.5, 7.64], [6.96, 7.76, 8.67], [5.69, 5.86, 9.83], [5.7, 8.13, 10.82], [4.44, 6.22, 12.07], [5.72, 8.18, 13.22], [5.7, 5.9, 14.22], [6.98, 7.83, 15.33], [4.46, 5.55, 16.41], [5.72, 7.45, 17.48], [5.71, 5.16, 18.54], [6.97, 7.06, 19.63], [4.43, 4.77, 20.68], [5.69, 6.67, 21.8], [5.69, -1.72, 2.2], [4.43, -3.63, 3.33], [6.96, -1.36, 4.38], [5.7, -3.26, 5.48], [5.7, -0.98, 6.54], [4.43, -2.89, 7.63], [6.97, -0.61, 8.69], [5.7, -2.5, 9.82], [5.71, -0.24, 10.82], [4.45, -2.14, 12.02], [5.71, -0.2, 13.21], [5.74, -2.49, 14.21], [6.97, -0.54, 15.35], [4.45, -2.85, 16.36], [5.7, -0.94, 17.48], [5.7, -3.23, 18.54], [6.96, -1.33, 19.63], [4.43, -3.62, 20.68], [5.69, -1.72, 21.8], [6.95, 2.47, 2.2], [5.69, 0.56, 3.33], [8.22, 2.84, 4.38], [6.96, 0.93, 5.48], [6.95, 3.21, 6.54], [5.7, 1.31, 7.63], [8.22, 3.58, 8.67], [6.97, 1.68, 9.81], [6.96, 3.95, 10.82], [5.73, 2.03, 12.0], [6.94, 3.98, 13.2], [6.96, 1.72, 14.21], [8.24, 3.62, 15.31], [5.69, 1.37, 16.36], [6.97, 3.25, 17.47], [6.96, 0.97, 18.53], [8.23, 2.86, 19.62], [5.69, 0.58, 20.68], [6.96, 2.47, 21.8], [8.22, 6.66, 2.2], [6.96, 4.75, 3.33], [9.49, 7.03, 4.38], [8.22, 5.12, 5.48], [8.22, 7.4, 6.53], [6.95, 5.5, 7.63], [9.5, 7.77, 8.67], [8.22, 5.86, 9.79], [8.23, 8.09, 10.79], [6.97, 6.22, 12.02], [8.24, 8.17, 13.2], [8.24, 5.9, 14.2], [9.5, 7.83, 15.32], [6.98, 5.54, 16.37], [8.24, 7.44, 17.47], [8.24, 5.16, 18.53], [9.49, 7.05, 19.63], [6.96, 4.77, 20.68], [8.22, 6.67, 21.8], [8.22, -1.72, 2.2], [6.96, -3.63, 3.33], [9.48, -1.36, 4.37], [8.22, -3.26, 5.48], [8.23, -0.98, 6.54], [6.97, -2.88, 7.64], [9.49, -0.61, 8.69], [8.24, -2.52, 9.84], [8.23, -0.24, 10.83], [6.99, -2.14, 12.06], [8.25, -0.19, 13.22], [8.26, -2.4, 14.3], [9.52, -0.54, 15.36], [6.97, -2.84, 16.4], [8.24, -0.94, 17.49], [8.23, -3.23, 18.55], [9.49, -1.33, 19.63], [6.96, -3.62, 20.68], [8.22, -1.72, 21.8], [9.48, 2.47, 2.21], [8.22, 0.56, 3.33], [10.75, 2.84, 4.38], [9.48, 0.93, 5.47], [9.49, 3.21, 6.53], [8.23, 1.3, 7.63], [10.76, 3.58, 8.68], [9.49, 1.67, 9.8], [9.46, 3.95, 10.81], [8.24, 2.06, 12.02], [9.55, 3.98, 13.2], [9.52, 1.72, 14.21], [10.81, 3.64, 15.3], [8.24, 1.35, 16.38], [9.5, 3.25, 17.46], [9.5, 0.97, 18.53], [10.75, 2.86, 19.63], [8.22, 0.58, 20.67], [9.48, 2.47, 21.8], [1.86, 3.94, 10.91]]}, "run_times": ["search for forms and paths on the learned potential PET-MAD, 17 runs (107 to 177 atoms): 2 to 2,228 s each on 8 vCPUs (AMD EPYC, Intel Xeon).", "search for forms and paths on the learned potential PET-MAD, 2 runs (175 to 177 atoms): 923 to 2,069 s each on 16 vCPUs (Intel Xeon).", "force constants on the learned potential PET-MAD, from which DFT's optimiser starts, 22 runs (175 to 177 atoms): 51 to 315 s each on 8 vCPUs (AMD EPYC, Intel Xeon).", "r²SCAN relaxations of forms, paths and saddles in the DFT code, 24 runs (175 to 177 atoms): 10 to 112 s each on one H100.", "r²SCAN single point, with a search for lower electronic states, in the DFT code, 37 runs (107 to 177 atoms): 34 to 72 s each on one H100.", "PBEsol stresses of the perfect crystal, for its lattice, in the DFT code (1 atoms): 4 s on 16 vCPUs (AMD EPYC).", "PBEsol single point, with a search for lower electronic states, in the DFT code, 13 runs (175 to 177 atoms): 25 to 35 s each on one H100.", "RPBE stresses of the perfect crystal, for its lattice, in the DFT code (1 atoms): 5 s on 16 vCPUs (AMD EPYC).", "RPBE single point, with a search for lower electronic states, in the DFT code, 13 runs (175 to 177 atoms): 26 to 33 s each on one H100.", "r²SCAN single point, with a search for lower electronic states, in the DFT code, 2 runs (108 to 176 atoms): 371 to 789 s each on 16 vCPUs (AMD EPYC).", "PBEsol single point, with a search for lower electronic states, in the DFT code (176 atoms): 521 s on 16 vCPUs (AMD EPYC).", "RPBE single point, with a search for lower electronic states, in the DFT code (176 atoms): 469 s on 16 vCPUs (AMD EPYC).", "r²SCAN relaxations of forms, paths and saddles in the DFT code, 7 runs (107 to 108 atoms): 175 to 398 s each on 8 vCPUs (AMD EPYC 9755).", "PBEsol single point, with a search for lower electronic states, in the DFT code, 4 runs (107 to 108 atoms): 311 to 682 s each on 8 vCPUs (AMD EPYC, AMD EPYC 9755).", "RPBE single point, with a search for lower electronic states, in the DFT code, 4 runs (107 to 108 atoms): 339 to 788 s each on 8 vCPUs (AMD EPYC, AMD EPYC 9755)."]}